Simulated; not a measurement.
{"property": "energy of a planar fault", "host": "V", "host_structure": "bcc", "fault": "coherent twin boundary on (1 1 2)", "condition": "−3% of normal strain", "series": ["The coherent twin boundary on (1 1 2) in bcc V, by normal strain"], "definition": "The energy is the excess over the perfect crystal, for each unit of the fault's area. The crystal is mirrored across the boundary. As it relaxed, its two sides moved 0.4 Å sideways from the ideal structure's. The strain lies along the normal, with the plane's lattice held, and the crystal free to shear. Every functional's energy is at r²SCAN's constant normal stress, and counts the work done against that, which is most of the strain's effect, so their agreement on it says little.", "method": "r²SCAN, with plane waves and PAW, in a periodic cell of 28 atoms with no vacuum, and two boundaries in its 33 Å. Its structure was searched for in the unstrained neutral crystal. The learned potential PET-MAD relaxed 23 shaken starts, of which 15 covered the two sides' translations, and 4 in cells doubled in the plane. r²SCAN relaxed the ideal structure, the potential's lowest and a shake of the best, with the atoms and the cell's third vector free. No atom was added or removed. The best was then shaken and relaxed again with the normal strain, so a quite different form that this favours would be missed. The plane waves faded out smoothly about a cutoff of 390 eV, with Gaussian smearing of 0.2 eV, and energies are taken to zero width. It was relaxed on 16×10×2 k-points, and its energy is on 31×19×3. The DFT code's search for lower electronic states ran on each final structure, on the coarser mesh, and included magnetic ones. PBEsol, RPBE and LDA repeated it as single points on r²SCAN's structures, at 360, 360 and 360 eV. The structures were scaled by 0.992 for PBEsol, 1.013 for RPBE and 0.981 for LDA, which brings the pure host to that functional's own volume. There is no spin–orbit coupling, and no vibration or temperature. Neighbours are listed out to 3.15 Å, or to 1.22 times the nearest one's distance if that is more.", "known_errors": "Boundaries of this sort haven't been checked against measurements. Cells half as long again moved 14 faults' energies by 1.2 mJ/m² (0.5%) on average, and at most by 9 (2.5%). A search with about three times the starts changed none of 19 boundaries drawn at random. A metal's expansion is an estimate, corrected by the finer mesh's stress and a guessed stiffness, and can differ by 0.05 Å from its relaxed structure's. The effect of strain or of carriers hasn't been checked against measurements.", "fault_energy_mJ_per_m2": {"r2SCAN": 230, "PBEsol": 255, "RPBE": 229, "LDA": 260}, "agreement": "The methods agree on the sign. They span 31, or 13% of their mean size.", "at_the_fault_r2SCAN": {"energy_for_each_cell_of_the_plane_meV": 156.2, "area_of_that_cell_ang2": 10.9, "on_the_coarser_mesh_mJ_per_m2": 229, "expansion_along_the_normal_ang": 0.01, "nearest_inequivalent_atoms": [{"element": "V", "height_ang": -5.32, "neighbours_ang": "2 V at 2.490, 2 V at 2.577, 4 V at 2.583, 3 V at 2.950, 2 V at 2.954, 1 V at 2.968", "bader_charge_e": 0.0}, {"element": "V", "height_ang": -4.13, "neighbours_ang": "1 V at 2.461, 1 V at 2.503, 2 V at 2.576, 4 V at 2.583, 1 V at 2.926, 2 V at 2.941, 2 V at 2.954, 1 V at 2.971", "bader_charge_e": 0.0}, {"element": "V", "height_ang": -2.96, "neighbours_ang": "1 V at 2.491, 1 V at 2.534, 2 V at 2.558, 2 V at 2.576, 2 V at 2.583, 1 V at 2.921, 2 V at 2.941, 2 V at 2.949, 1 V at 2.968", "bader_charge_e": 0.01}, {"element": "V", "height_ang": -1.81, "neighbours_ang": "1 V at 2.440, 1 V at 2.461, 2 V at 2.558, 2 V at 2.573, 2 V at 2.583, 1 V at 2.926, 2 V at 2.949, 2 V at 3.005", "bader_charge_e": -0.02}, {"element": "V", "height_ang": -0.59, "neighbours_ang": "1 V at 2.440, 1 V at 2.534, 2 V at 2.573, 2 V at 2.583, 4 V at 2.738, 1 V at 2.921, 2 V at 3.005", "bader_charge_e": 0.0}]}, "perfect_crystal_r2SCAN": {"space_group": "Im-3m (229)", "unstrained_cell_to_which_the_indices_refer": {"a_ang": 2.983, "b_ang": 2.983, "c_ang": 2.983, "alpha": 90.0, "beta": 90.0, "gamma": 90.0}, "bulk_modulus_at_fixed_shape_and_sites_GPa": 193, "stress_xx_yy_zz_GPa_tension_positive": [-6.0, -6.2, -6.4], "atoms": [{"element": "V", "neighbours_ang": "2 V at 2.499, 4 V at 2.574, 2 V at 2.583, 6 V at 2.954", "bader_charge_e": 0.0}]}, "structure_r2SCAN": {"space_group": "Pnma (62)", "cell_ang": [[2.583, 0.0, 0.0], [0.0, 4.219, 0.0], [0.0, 0.0, 33.099]], "atoms_ang": ["V 1.322 -0.002 0.003", "V 0.450 2.108 1.193", "V 2.151 -0.002 2.367", "V 1.257 2.108 3.548", "V 0.364 -0.002 4.740", "V 2.045 2.108 5.911", "V 1.171 -0.002 7.064", "V 0.345 2.108 8.286", "V 1.637 -0.002 9.459", "V -0.121 2.108 10.681", "V 0.753 -0.002 11.834", "V 1.655 2.108 13.005", "V -0.034 -0.002 14.197", "V 0.859 2.108 15.378", "V 1.741 -0.002 16.552", "V 0.030 2.108 17.742", "V 0.912 -0.002 18.916", "V 1.806 2.108 20.098", "V 0.116 -0.002 21.289", "V 1.018 2.108 22.461", "V 1.893 -0.002 23.614", "V 0.135 2.108 24.835", "V 1.427 -0.002 26.009", "V 0.601 2.108 27.230", "V 2.310 -0.002 28.383", "V 1.408 2.108 29.555", "V 0.514 -0.002 30.746", "V 2.204 2.108 31.928"]}, "notes_on_the_results": {"doubts": ["For 2 of the structures r²SCAN's search found a state with moments on most atoms of an element, of up to 0.7 μB, and up to 2.1 meV an atom lower. The host isn't a magnet, so that was taken as the functional's error, and the state without spin is given."]}, "run_times": ["r²SCAN relaxation of the perfect crystal, in the DFT code (1 atoms): 14 s on 8 vCPUs (AMD EPYC).", "a search of a boundary's structures on the learned potential PET-MAD (28 atoms): 36 s on 16 vCPUs (AMD EPYC).", "r²SCAN relaxation of a fault, with single points of it and of the perfect crystal, in the DFT code (28 atoms): 4,280 s on 16 vCPUs (AMD EPYC).", "r²SCAN relaxation of a fault under its strain or carriers, with single points of it and of the perfect crystal, in the DFT code, in which at least one calculation stopped for want of memory (28 atoms): 18,820 s on 16 vCPUs (Intel Xeon).", "PBEsol search for the perfect crystal's volume, in the DFT code (1 atoms): 6 s on 8 vCPUs (AMD EPYC).", "PBEsol single points on r²SCAN's structures, in the DFT code (28 atoms): 977 s on 16 vCPUs (Intel Xeon).", "RPBE search for the perfect crystal's volume, in the DFT code (1 atoms): 12 s on 8 vCPUs (Intel Xeon).", "RPBE single points on r²SCAN's structures, in the DFT code (28 atoms): 1,730 s on 16 vCPUs (Intel Xeon).", "LDA search for the perfect crystal's volume, in the DFT code (1 atoms): 6 s on 8 vCPUs (AMD EPYC).", "LDA single points on r²SCAN's structures, in the DFT code (28 atoms): 1,123 s on 16 vCPUs (Intel Xeon)."]}